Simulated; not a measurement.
{"formula": "La4FeOS6", "space_group": "P6_3mc", "property": "band gap", "method": {"name": "HSE06, without phonons or spin–orbit coupling", "program": "dft", "known_error": "In our tests on 44 magnetic insulators of 3d metals, HSE06 missed the measured gap, mostly an edge of absorption, by 0.7 eV on average, and was usually too wide."}, "notes": ["The least direct gap is taken within one spin.", "HSE06's band edges were sought on its k-mesh, at points where the ground state's bands lie at or near their edges, and where its own levels pointed to a narrower gap. So a place that symmetry doesn't fix is usually taken from those bands, and is only rough.", "Excitations within a partly filled d shell can absorb light far below this gap.", "Coordinates of k are in the reciprocal axes of the conventional cell.", "The remaining notes are on the crystal's structure and ground state.", "r²SCAN can choose the wrong magnetic order, or give one to a crystal that really has none."], "caution": "The crystal's structure or ground state is in some doubt; see the notes after the results.", "values": {"band_gap_eV": 2.63, "gap_type": "between opposite spins", "valence_top_at": "near k = (0.33, 0, 0.33)", "conduction_bottom_at": "M", "least_direct_gap_eV": 2.7, "least_direct_gap_at": "M"}, "structure": {"cell": {"a": 9.49, "c": 6.824}, "sites": [["La", "2b", "1/3", "2/3", 0], ["La", "6c", 0.1967, 0.8033, 0.466], ["Fe", "2a", 0, 0, 0.2824], ["O", "2b", "1/3", "2/3", 0.3449], ["S", "6c", 0.1198, 0.8802, 0.0683], ["S", "6c", 0.4698, 0.5302, 0.7458]], "relaxed_in": "r²SCAN", "starting_structure": "a guess, made by putting other elements into a known structure and scaling its cell"}, "ground_state": {"method": "r²SCAN", "program": "dft", "energy_above_hull_meV_per_atom": 32, "band_gap_eV": 0.78, "magnetic_order": "ferromagnetic", "kind_of_order_is_decided_in_this_method": false}, "notes_on_the_results": {"notes": ["The valence top is in the majority spin, and the conduction bottom in the other.", "The remaining notes are on the crystal's structure and ground state.", "Another structure of this formula, one built by analogy with a form of Nd₄FeOS₆, in space group P3m1, lies 5 meV per atom below the crystal.", "The magnetic order is undecided, since an order that lay near or below parallel spins in rougher runs has no final run on this structure.", "A distortion to a lower symmetry strains the crystal by up to 1.0% and shifts atoms by up to 0.09 Å, which is averaged out in the structure that is given."]}, "run_times": {"this_property": ["HSE06 single point with band energies (24 atoms, 18 k-points, bands at 6 k-points, spin-polarised): 3.8 min on 16 vCPUs (AMD EPYC)."]}}